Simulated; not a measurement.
{"material": "I4/mmm VNi₃(101) on I-42d CaGeN₂(110)", "family": "metals on semiconductors and insulators", "design": {"substrate": "CaGeN2", "film": "VNi3", "fit": 1}, "method": "One abrupt interface between two stoichiometric slabs in vacuum, at 0 K, with the film strained to the substrate. Indices are on the axes of each space group's standard setting. Each crystal was relaxed beforehand in r²SCAN+rVV10 in VASP. The learned potential PET-MAD ranked its faces and endings, and with D3 chose the arrangement, and but for magnetic metals and some other magnets set the film's thinning and inner displacements and each slab's far face, which DFT holds as they are. r²SCAN+rVV10 in our DFT code (PAW, 480 eV, dipole correction) relaxed up to 6 Å on each side of the interface, and the same atoms of each slab alone, for up to three pairs of endings. The values are those of the pair with the highest work of separation less the cost of its two cuts, which is the potential's less what the bare slabs gain in DFT. Band edges are those of the unstrained bulk crystals in HSE06, plus any spin–orbit shift from r²SCAN in VASP, lined up by the atoms' potentials in each slab's middle, and followed to the interface along any field there.", "check_against_measurements": {"summary": "The barriers were compared with published measurements on 249 pairs, whatever face was measured and with a pair's two barriers related by its measured gap, and were 0.45 eV off for electrons and 0.53 for holes (root mean square), with the largest misses on wide gaps. Their differences between two substrates under one metal beat predicting none, though for electrons only narrowly without the gaps of over 5 eV, but those between two metals on one substrate didn't: they were 0.44 eV off against 0.38, though 70% of those measured at 0.2 eV or more had the right sign. The works were compared with those of 62 pairs, mostly from liquid drops on ceramics or glass and then raised by 28% (the median by which the solid metals' calculated surface energies exceed their liquids' measured surface tensions), and were 0.76 J/m² too high on average, most of all on nitrides, SiC and diamond, and their differences were worse than predicting none (1.04 against 0.54 J/m²). The dipole is unchecked. Where two metals' barriers were calculated to differ by 0.65 eV or more, the measured difference was typically a third of that, so a ranking of metals is the calculation's, and may not hold in real contacts. The 25 electron barriers that were calculated at 0.6 eV or less, with 1.5 eV or more for holes, were 0.5 eV too low on average. About a fifth of the library was added after this comparison: most of its magnets, ordered alloys and semimetals, every crystal of over 24 atoms, and those with Pr, Nd or a noble gas. Eleven electron barriers with those metals, seven of them Cr's, were then 0.77 eV off, or 0.43 without Cr on BN, which was 2.2 eV too low. Three more were stopped unfinished.", "properties": {"electron barrier": {"bar": "missed, with an error in a change of substrate of 0.63 eV, against a bar of 0.40 and 1.31 for predicting no change", "least_change_taken_as_resolved": "0.65 eV"}, "hole barrier": {"bar": "missed, with an error in a change of substrate of 0.80 eV, against a bar of 0.40 and 1.71 for predicting no change", "least_change_taken_as_resolved": "0.8 eV"}}, "failed": {"a barrier's change between two metals on one substrate": "an error of 0.44 eV, against a bar of 0.40 and 0.38 for predicting no change", "work of separation": "an error in a change of 1.04 J/m², against a bar of 0.45 and 0.54 for predicting no change"}}, "known_limit": "Against measurements of liquid metals on crystals with a gap, this method's works of separation did worse than predicting no change. They are those of ideal, clean faces, and can be many times the measured ones, above all on diamond, SiC and nitrides.", "warnings": ["Nothing tests whether the two crystals would react, or whether this interface could be grown. Other faces, endings or oxygen contents can give very different values."], "substrate": {"formula": "CaGeN2", "space_group": "I-42d", "lattice_lengths_A": [5.435, 5.435, 7.067], "face": "(110)", "cells_in_the_ending": 1, "outer_planes_before_relaxing": "N, CaGe at 0.3 Å, N at 0.6 Å, N at 1.9 Å", "hse06_gap_eV": 4.01, "r2scan_rvv10_gap_without_spin_orbit_coupling_eV": 3.28, "spin_orbit_coupling_included": true, "bare_ionisation_energy_eV": 5.05, "bare_electron_affinity_eV": 1.04}, "film": {"formula": "VNi3", "space_group": "I4/mmm", "lattice_lengths_A": [3.484, 3.484, 7.109], "face": "(101)", "cells_in_the_ending": 1, "outer_planes_before_relaxing": "V, Ni at 0.8 Å, Ni at 1.6 Å, Ni at 2.3 Å", "note": "The lattice lengths are the unstrained crystal's, and the bare levels the strained film's.", "bare_work_function_eV": 3.59}, "fit": "4 cells of VNi₃(101) on 2 of CaGeN₂(110), with [010] along [001], in 54.3 Å² and 144 atoms; the film is strained by +1.4% and −2.9% in the plane and +0.4% along its normal", "values": {"electron_barrier_eV": 1.39, "hole_barrier_eV": 2.62, "work_of_separation_J_per_m2": 3.58, "shortest_distance_across_A": 1.77, "interface_dipole_eV": 1.16}, "standard_errors": {}, "definitions": {"electron_barrier_eV": "The substrate's conduction edge less the Fermi level.", "hole_barrier_eV": "The Fermi level less the substrate's valence edge.", "work_of_separation_J_per_m2": "The energy to part the interface into two relaxed slabs, with the film still strained.", "shortest_distance_across_A": "The shortest distance between an atom of the substrate and one of the film.", "interface_dipole_eV": "How far joining raises the film's levels against the substrate's, from where a common vacuum level puts them."}, "search": ["the learned potential PET-MAD, with D3's dispersion, relaxed 48 placings of 3 pairs of endings, and has a work of separation of 3.80 J/m² for this one", "CaGeN₂ ends, before relaxing and in one cell of its face, in N, CaGe at 0.3 Å, N at 0.6 Å, N at 1.9 Å", "VNi₃ ends, before relaxing and in one cell of its face, in V, Ni at 0.8 Å, Ni at 1.6 Å, Ni at 2.3 Å"], "other_endings": ["in the same DFT with VNi₃ ending in Ni, V at 0.8 Å, Ni at 1.6 Å, Ni at 2.3 Å, which ranks 0.22 J/m² behind: electron barrier 2.01 eV, hole barrier 2.00 eV, dipole +1.73 eV and work of separation 3.28 J/m² (its joined cell's furthest atom, of Ni, moved 1.32 Å; less sure, for a rearranged joined cell)", "in the same DFT with VNi₃ ending in Ni, Ni at 0.8 Å, V at 1.6 Å, Ni at 2.3 Å, which ranks 0.56 J/m² behind: electron barrier 2.08 eV, hole barrier 1.93 eV, dipole +1.57 eV and work of separation 2.94 J/m² (its joined cell's furthest atom, of Ni, moved 1.16 Å)"], "bonding": "shortest distance across 1.77 Å (V–N, the film's atom first); contacts within 1.17 times their covalent radii and 0.7 Å of both atoms' shortest: V–N 7.4 per nm² at 1.77–2.01 Å, Ni–Ge 3.7 per nm² at 2.33–2.46 Å, V–Ge 1.8 per nm² at 2.68 Å, Ni–Ca 7.4 per nm² at 2.83–3.33 Å", "structure": {"cell_A": [[4.783, 5.202, 0.0], [-5.659, 5.202, 0.0], [0.0, 0.0, 44.8]], "symbols": "N Ca Ge N N Ca Ge N N Ca Ge N N Ca Ge N N Ca Ge N N Ca Ge N N Ca Ge N N Ca Ge N N Ca Ge N N Ca Ge N N Ca Ge N N Ca Ge N N Ca Ge N N Ca Ge N N Ca Ge N N Ca Ge N N Ca Ge N N Ca Ge N N Ca Ge N N Ca Ge N Ni Ni Ni V Ni Ni Ni V Ni Ni Ni V Ni Ni Ni V Ni Ni Ni V Ni Ni Ni V Ni Ni Ni V Ni Ni Ni V Ni Ni Ni V Ni Ni Ni V Ni Ni Ni V Ni Ni Ni V Ni Ni Ni V Ni Ni Ni V Ni Ni Ni V Ni Ni Ni V", "substrate_atoms": 80, "positions_from_the_learned_potential_A": [[4.01, 5.14, 6.98], [-0.34, 2.44, 7.11], [-2.82, 5.35, 7.62], [-3.8, 6.9, 7.72], [1.84, 4.33, 9.02], [-5.53, 5.26, 9.21], [2.38, 2.59, 9.27], [-1.48, 7.37, 9.51], [1.56, 2.14, 10.87], [-2.99, 5.22, 11.2], [-0.22, 2.61, 11.14], [-1.24, 9.55, 11.46], [-1.03, 6.95, 12.77], [2.39, 2.6, 13.07], [-0.0, 0.0, 13.07], [1.35, 4.76, 13.38], [3.96, 4.76, 14.69], [-0.22, 2.6, 14.99], [-3.05, 5.2, 14.99], [-3.64, 6.95, 15.3], [1.8, 4.35, 16.61], [-0.0, 0.0, 16.91], [2.39, 2.6, 16.91], [-1.48, 7.36, 17.22], [1.57, 2.16, 18.53], [-3.05, 5.2, 18.84], [-0.22, 2.6, 18.84], [-1.25, 9.55, 19.14], [-0.92, 7.0, 20.51], [-3.14, 7.8, 20.79], [4.76, 5.21, 20.72], [1.25, 4.61, 21.19], [3.96, 4.71, 22.32], [-0.19, 2.71, 22.4], [-3.12, 5.22, 22.71], [-3.77, 6.93, 23.03], [2.11, 4.44, 24.46], [-0.09, 0.36, 24.5], [-3.34, 7.7, 24.71], [-1.47, 7.23, 24.7], [-1.21, 5.14, 6.98], [-0.78, 7.64, 7.11], [2.4, 5.35, 7.62], [1.42, 6.9, 7.72], [-3.39, 4.33, 9.02], [-0.31, 5.26, 9.21], [1.94, 7.8, 9.27], [-1.04, 2.17, 9.51], [1.13, 7.34, 10.87], [2.23, 5.22, 11.2], [-0.66, 7.81, 11.14], [-0.8, 4.35, 11.46], [-0.59, 1.74, 12.77], [-2.83, 2.6, 13.07], [-0.44, 5.2, 13.07], [-3.87, 4.76, 13.38], [-1.26, 4.76, 14.69], [-0.66, 7.8, 14.99], [2.17, 5.2, 14.99], [1.58, 6.95, 15.3], [-3.42, 4.35, 16.61], [-0.44, 5.2, 16.91], [-2.83, 2.6, 16.91], [-1.04, 2.16, 17.22], [1.13, 7.36, 18.53], [2.17, 5.2, 18.84], [-0.66, 7.8, 18.84], [-0.81, 4.35, 19.14], [-0.71, 1.69, 20.37], [-2.86, 2.65, 20.72], [-0.48, 5.23, 20.76], [-3.9, 4.79, 21.08], [-1.39, 4.74, 22.32], [-0.46, 7.98, 22.77], [2.23, 5.19, 22.67], [1.75, 6.95, 22.96], [-3.62, 4.2, 24.31], [-0.32, 5.16, 24.36], [-2.59, 2.5, 24.66], [-0.69, 2.78, 24.63], [-0.55, 8.15, 37.82], [3.4, 4.53, 37.19], [-2.34, 7.4, 36.41], [1.65, 3.74, 35.69], [-1.68, 9.19, 34.83], [-1.75, 6.86, 34.08], [2.22, 3.21, 33.3], [-1.1, 8.66, 32.54], [2.87, 5.01, 31.75], [-2.85, 7.87, 30.98], [-0.51, 8.13, 30.2], [3.48, 4.48, 29.42], [-2.29, 7.33, 28.69], [1.73, 3.67, 27.84], [-1.58, 9.17, 27.1], [-3.95, 4.19, 26.27], [1.09, 4.25, 37.82], [-0.63, 5.83, 37.19], [-0.7, 3.5, 36.41], [-2.38, 5.04, 35.69], [-0.05, 5.29, 34.83], [-0.11, 2.95, 34.08], [-1.81, 4.51, 33.3], [0.53, 4.76, 32.54], [-1.15, 6.31, 31.75], [-1.22, 3.96, 30.98], [1.11, 4.21, 30.19], [-0.57, 5.77, 29.45], [-0.68, 3.42, 28.67], [-2.33, 4.94, 27.71], [0.02, 5.23, 27.15], [2.19, 5.26, 26.26], [-2.94, 5.55, 37.82], [1.01, 1.92, 37.19], [-4.73, 4.8, 36.41], [-0.75, 1.14, 35.69], [-4.07, 6.59, 34.83], [-4.14, 4.25, 34.08], [-0.17, 0.61, 33.3], [-3.49, 6.06, 32.54], [0.48, 2.41, 31.75], [-5.23, 5.27, 30.96], [-2.9, 5.51, 30.18], [1.04, 1.85, 29.37], [-4.62, 4.78, 28.6], [-0.68, 1.07, 27.7], [-3.96, 6.59, 26.85], [-1.55, 6.91, 26.44], [-1.31, 1.65, 37.82], [-3.02, 3.23, 37.19], [1.69, 6.1, 36.41], [0.01, 7.64, 35.69], [-2.44, 2.69, 34.83], [2.28, 5.56, 34.08], [0.59, 7.11, 33.3], [-1.86, 2.16, 32.54], [-3.55, 3.71, 31.75], [1.18, 6.57, 30.97], [-1.27, 1.61, 30.18], [-2.96, 3.18, 29.42], [1.77, 6.01, 28.66], [0.08, 7.61, 27.89], [-2.47, 2.51, 27.05], [-0.16, 2.91, 26.37]], "relaxed_positions_A": [[4.01, 5.14, 6.98], [-0.34, 2.44, 7.11], [-2.82, 5.35, 7.62], [-3.8, 6.9, 7.72], [1.84, 4.33, 9.02], [-5.53, 5.26, 9.21], [2.38, 2.59, 9.27], [-1.48, 7.37, 9.51], [1.56, 2.14, 10.87], [-2.99, 5.22, 11.2], [-0.22, 2.61, 11.14], [-1.24, 9.55, 11.46], [-1.03, 6.95, 12.77], [2.39, 2.6, 13.07], [0.0, 0.0, 13.07], [1.35, 4.76, 13.38], [3.96, 4.76, 14.69], [-0.22, 2.6, 14.99], [-3.05, 5.2, 14.99], [-3.64, 6.95, 15.3], [1.8, 4.35, 16.61], [0.0, 0.0, 16.91], [2.39, 2.6, 16.91], [-1.48, 7.36, 17.22], [1.57, 2.16, 18.53], [-3.05, 5.2, 18.84], [-0.22, 2.6, 18.84], [-1.25, 9.55, 19.14], [-0.92, 7.0, 20.51], [-3.14, 7.8, 20.83], [4.77, 5.21, 20.73], [1.26, 4.63, 21.18], [3.97, 4.72, 22.32], [-0.23, 2.69, 22.41], [-3.13, 5.22, 22.72], [-3.81, 6.92, 23.01], [2.11, 4.4, 24.46], [-0.07, 0.38, 24.53], [-3.36, 7.66, 24.71], [-1.48, 7.17, 24.67], [-1.21, 5.14, 6.98], [-0.78, 7.64, 7.11], [2.4, 5.35, 7.62], [1.42, 6.9, 7.72], [-3.39, 4.33, 9.02], [-0.31, 5.26, 9.21], [1.94, 7.8, 9.27], [-1.04, 2.17, 9.51], [1.13, 7.34, 10.87], [2.23, 5.22, 11.2], [-0.66, 7.81, 11.14], [-0.8, 4.35, 11.46], [-0.59, 1.74, 12.77], [-2.83, 2.6, 13.07], [-0.44, 5.2, 13.07], [-3.87, 4.76, 13.38], [-1.26, 4.76, 14.69], [-0.66, 7.8, 14.99], [2.17, 5.2, 14.99], [1.58, 6.95, 15.3], [-3.42, 4.35, 16.61], [-0.44, 5.2, 16.91], [-2.83, 2.6, 16.91], [-1.04, 2.16, 17.22], [1.13, 7.36, 18.53], [2.17, 5.2, 18.84], [-0.66, 7.8, 18.84], [-0.81, 4.35, 19.14], [-0.73, 1.68, 20.35], [-2.88, 2.64, 20.75], [-0.48, 5.22, 20.77], [-3.9, 4.81, 21.05], [-1.39, 4.73, 22.31], [-0.45, 8.0, 22.81], [2.23, 5.17, 22.69], [1.76, 6.93, 22.99], [-3.65, 4.2, 24.29], [-0.29, 5.18, 24.35], [-2.57, 2.55, 24.67], [-0.68, 2.81, 24.63], [-0.5, 8.14, 37.86], [3.44, 4.51, 37.24], [-2.29, 7.38, 36.46], [1.69, 3.72, 35.73], [-1.64, 9.18, 34.88], [-1.7, 6.84, 34.13], [2.26, 3.19, 33.34], [-1.06, 8.64, 32.58], [2.91, 4.99, 31.8], [-2.82, 7.85, 31.01], [-0.48, 8.14, 30.22], [3.5, 4.49, 29.44], [-2.26, 7.31, 28.7], [1.74, 3.65, 27.86], [-1.52, 9.18, 27.11], [-3.96, 4.18, 26.27], [1.13, 4.23, 37.86], [-0.58, 5.81, 37.24], [-0.66, 3.48, 36.46], [-2.34, 5.02, 35.73], [-0.0, 5.27, 34.88], [-0.07, 2.94, 34.13], [-1.76, 4.49, 33.34], [0.58, 4.74, 32.58], [-1.11, 6.29, 31.8], [-1.18, 3.95, 31.02], [1.14, 4.2, 30.22], [-0.55, 5.77, 29.47], [-0.64, 3.42, 28.69], [-2.27, 4.91, 27.68], [0.06, 5.25, 27.16], [2.25, 5.16, 26.27], [-2.9, 5.53, 37.86], [1.05, 1.91, 37.24], [-4.69, 4.78, 36.46], [-0.7, 1.12, 35.73], [-4.03, 6.57, 34.88], [-4.1, 4.24, 34.13], [-0.13, 0.59, 33.34], [-3.45, 6.04, 32.58], [0.52, 2.39, 31.8], [-5.2, 5.26, 30.99], [-2.87, 5.5, 30.21], [1.08, 1.84, 29.42], [-4.57, 4.79, 28.6], [-0.66, 1.08, 27.73], [-3.95, 6.59, 26.84], [-1.56, 6.94, 26.42], [-1.26, 1.63, 37.86], [-2.97, 3.21, 37.24], [1.73, 6.08, 36.46], [0.06, 7.62, 35.73], [-2.39, 2.67, 34.88], [2.32, 5.54, 34.13], [0.63, 7.09, 33.34], [-1.82, 2.14, 32.58], [-3.5, 3.69, 31.8], [1.21, 6.56, 30.99], [-1.24, 1.61, 30.21], [-2.92, 3.17, 29.43], [1.81, 6.01, 28.67], [0.09, 7.6, 27.92], [-2.5, 2.45, 26.99], [-0.2, 2.95, 26.39]], "largest_force_eV_per_A": 0.037}, "run_times": ["structure search with the learned potential PET-MAD and D3 (144 atoms): 262 s on 16 vCPUs (Intel Xeon).", "r²SCAN+rVV10 potentials and edges of a bulk crystal in our DFT code (8 atoms): 5 s on 16 vCPUs (AMD EPYC).", "HSE06 band edges of a bulk crystal in our DFT code (8 atoms): 9 s on 16 vCPUs (Intel Xeon).", "r²SCAN+rVV10 relaxation of a slab in our DFT code, 7 runs (64 to 144 atoms): 60 to 1,347 s each on 16 vCPUs (AMD EPYC, Intel Xeon).", "r²SCAN+rVV10 single point of a slab in our DFT code, 7 runs (64 to 144 atoms): 72 to 789 s each on 16 vCPUs (AMD EPYC, Intel Xeon)."]}